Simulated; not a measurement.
{"property": "how strain changes a point defect's energies", "host": "polar orthorhombic HfO2", "formula": "HfO2", "defect": "C on a site of O paired with Mg on a site of Hf", "symbol": "C_O–Mg_Hf", "method": "Plane-wave PAW DFT, in a supercell of 144 sites with one k-point away from Γ, Gaussian smearing of 0.01 eV and no symmetry, at 0 K and without vibrations, dispersion or spin–orbit coupling. Each charge starts from its own lowest site, structure and spin, which a search of many sites, rebonded shapes and random moves had found in r²SCAN and HSE06, without strain and with an older build. HSE06 relaxed the atoms to 0.005 eV/Å without strain, and to 0.01 at each strain of the series. DD-r²SCAN and r²SCAN each moved the atoms again, without strain. Each method has its own lattice and elastic constants, and its cutoff's middle is 510 eV in HSE06, 570 eV in DD-r²SCAN and 570 eV in r²SCAN. DD-r²SCAN is a dielectric-dependent global hybrid on r²SCAN, whose 21.2% of exact exchange is the inverse of r²SCAN's optical permittivity. Each relaxed cell was searched for lower electronic states, with an open shell's net spin held. A strained one starts from the unstrained structure and magnetic order, so another form may come lower under strain. Dipoles come from the stress less the perfect supercell's, averaged over the defect's own symmetry. Charged formation energies have Kumagai and Oba's correction, with r²SCAN's static permittivity and its slope in the strain. Their dipoles take the band edge's own slope, in place of the program's estimated offset.", "known_error": "Against measurements, and as a share of their mean size, HSE06 missed the volumes of 12 dopants in Si, Ge, GaAs and diamond by 20% on average, the pressure shifts of 16 levels in Si, Ge, GaAs and InP by 19%, and the traceless dipoles of 6 defects in Si and diamond by 26%, with every clear sign right. Most of those levels' shifts are largely the band's own. No other host was checked, and so no oxide or nitride.", "definitions": "Strain and stress are positive in tension. The conventional cell's a lies along x and its b in the plane of x and y, and tensors are listed as xx, yy, zz, yz, xz and xy. The elastic dipole is minus the formation energy's slope in the strain, with the atoms' chemical potentials fixed. The relaxation volume is that energy's slope in the pressure, where 1 Å³ is 6.24 meV/GPa. It's the crystal's change of volume at a fixed number of sites. An atom's listed neighbours are only its nearest, and may leave out bonds that are over about a tenth longer. A charged defect's values depend on where its electrons go, and have the Fermi level tied to the valence band's top unless they name the conduction band. Where a strain splits either edge, dipoles and slopes take its mean, while the series takes the highest valence state and the lowest conduction one. Under biaxial strain the crystal is a film on the named plane with a free face, and under uniaxial stress a bar along the named direction with free sides, both by linear elasticity. The values hold only for the printed form and its copies under the host's symmetry. Any form on an unlike site or along an unlike bond wasn't strained, though it can lie close in energy and have slopes of the other sign.", "notes": ["By the search it can also take the charge -4, -2 and -1, at which it wasn't strained.", "All the methods share a supercell and k-point that needn't have the host's symmetry. Where an unpaired electron has nearly equal orbitals to choose from, that can pick one or turn the dipole.", "In HSE06 the correction for the charge's images gives +3 Å³ of the relaxation volume of the charge +4, which is less sure for that."], "host_crystal": {"space_group": "Pca2_1", "a_b_c_Å": {"HSE06": [5.245, 5.034, 5.061], "DD-r²SCAN": [5.226, 5.017, 5.043], "r²SCAN": [5.246, 5.03, 5.059]}, "volume_per_atom_Å3": {"HSE06": 11.14, "DD-r²SCAN": 11.02, "r²SCAN": 11.12}, "bulk_modulus_GPa": {"HSE06": 222, "DD-r²SCAN": 235, "r²SCAN": 223}, "elastic_constants_in_HSE06_GPa": {"C11": 384, "C12": 146, "C13": 108, "C22": 425, "C23": 134, "C33": 416, "C44": 100, "C55": 93, "C66": 137}, "band_gap_eV": {"HSE06": 6.09, "DD-r²SCAN": 6.9, "r²SCAN": 4.94}, "gap_under_pressure_meV_per_GPa": {"HSE06": 8.8, "DD-r²SCAN": 11.3, "r²SCAN": 11.1}, "dipole_to_add_per_unit_charge_for_the_conduction_band_in_HSE06_eV": [-0.1, 2.9, 3.4, 0.0, 0.0, 0.0]}, "states": [{"charge": 4, "net_spin_μB": 0, "structure_in_HSE06": {"point_group_within_0.1_Å": "1", "in_words": "One Mg lies between the sites, with 3 O at 1.89 to 1.92 Å and 1 O at 2.21 Å. One C lies between the sites, with 3 O at 1.26 to 1.29 Å. A site of Hf, which in the perfect crystal has 7 neighbours at a mean 2.15 Å, is empty, with 2 O at 1.78 to 1.81 Å, 1 O at 1.98 Å and 3 O at 2.29 to 2.32 Å from its middle. A site of O, which in the perfect crystal has 4 neighbours at a mean 2.18 Å, is empty, with 2 Hf at 2.41 to 2.44 Å and 1 Hf at 2.66 Å from its middle. The host's other largest moves are Hf by 0.52 Å, O by 0.47 Å, O by 0.35 Å and O by 0.33 Å.", "nearest_atoms_Å": ["Mg 0.14 0.99 -0.34", "C 0.72 -1.50 -0.25", "O -0.30 -1.86 -0.89", "O 1.84 -1.30 -0.87", "O 0.71 -1.30 1.02", "O 1.43 1.24 -1.70", "O 1.42 1.25 1.03", "O -1.44 0.83 -1.44", "O -0.55 3.01 -0.96", "Hf -2.52 2.27 -0.31", "Hf -2.75 -0.38 2.36", "Hf 0.18 2.42 2.54", "O -4.26 3.61 1.28"]}, "Bader_charges_and_volumes_in_HSE06": "Mg +1.73 e and 5.2 Å³; C +2.33 e and 2.7 Å³; the perfect host's Hf +2.78 e and 9.7 Å³; the perfect host's O -1.39 e and 11.9 Å³", "elastic_dipole_eV": {"HSE06": [14.8, 7.3, 6.1, -8.6, -6.0, 2.9], "DD-r²SCAN": [13.7, 6.5, 5.3, -8.8, -5.9, 3.0], "r²SCAN": [14.0, 7.3, 5.3, -8.2, -5.8, 2.8]}, "relaxation_volume_Å3": {"HSE06": 7.0, "DD-r²SCAN": 5.9, "r²SCAN": 6.4}, "relaxation_volume_with_the_Fermi_level_at_the_conduction_band_Å3": {"HSE06": 12.6, "DD-r²SCAN": 13.1, "r²SCAN": 13.6}, "slopes_of_the_formation_energy": {"meV_per_%_of_biaxial_strain": {"(0 0 1)": {"HSE06": -186, "DD-r²SCAN": -171, "r²SCAN": -181}}, "meV_per_%_of_strain_under_uniaxial_stress": {"[1 0 0]": {"HSE06": -116, "DD-r²SCAN": -108, "r²SCAN": -109}}}}, {"charge": 2, "net_spin_μB": 0, "structure_in_HSE06": {"point_group_within_0.1_Å": "1", "in_words": "One Mg has 5 O at 1.91 to 2.13 Å and 1 C at 2.35 Å, and lies 0.60 Å from a site of Hf, which in the perfect crystal has 7 neighbours at a mean 2.15 Å. One C lies between the sites, with 2 O at 1.28 to 1.31 Å. A site of O, which in the perfect crystal has 3 neighbours at a mean 2.10 Å, is empty, with 2 Hf at 2.24 to 2.35 Å and 1 Mg at 2.59 Å from its middle. The host's other largest moves are O by 0.70 Å and O by 0.41 Å.", "nearest_atoms_Å": ["C 0.01 -0.89 0.39", "Mg -0.97 1.23 0.17", "O -1.01 -0.82 -0.39", "O -0.23 -0.43 1.59", "O -2.25 1.72 1.50", "O 0.35 1.93 -1.15", "O -2.42 1.74 -1.12", "O 0.44 2.04 1.46", "Hf 1.94 -2.19 0.24", "Hf 1.55 0.80 -2.51"]}, "Bader_charges_and_volumes_in_HSE06": "Mg +1.75 e and 4.5 Å³; C +1.15 e and 7.8 Å³", "elastic_dipole_eV": {"HSE06": [5.7, 5.6, 6.9, -4.7, -4.5, -1.2], "DD-r²SCAN": [5.1, 4.8, 6.5, -4.7, -4.8, -1.4], "r²SCAN": [5.1, 5.2, 6.5, -4.4, -4.6, -1.3]}, "relaxation_volume_Å3": {"HSE06": 4.4, "DD-r²SCAN": 3.8, "r²SCAN": 4.0}, "relaxation_volume_with_the_Fermi_level_at_the_conduction_band_Å3": {"HSE06": 7.2, "DD-r²SCAN": 7.4, "r²SCAN": 7.6}, "slopes_of_the_formation_energy": {"meV_per_%_of_biaxial_strain": {"(0 0 1)": {"HSE06": -73, "DD-r²SCAN": -60, "r²SCAN": -64}}, "meV_per_%_of_strain_under_uniaxial_stress": {"[1 0 0]": {"HSE06": -30, "DD-r²SCAN": -24, "r²SCAN": -24}}}}, {"charge": 1, "net_spin_μB": 1, "structure_in_HSE06": {"point_group_within_0.04_Å": "1", "in_words": "One Mg has 5 O at 1.95 to 2.13 Å, 1 C at 2.22 Å and 1 O at 2.33 Å, and lies 0.50 Å from a site of Hf, which in the perfect crystal has 7 neighbours at a mean 2.15 Å. One C lies between the sites, with 2 O at 1.38 to 1.41 Å, 1 Mg at 2.22 Å and 1 Hf at 2.26 Å. A site of O, which in the perfect crystal has 3 neighbours at a mean 2.10 Å, is empty, with 2 Hf at 2.18 to 2.31 Å and 1 Mg at 2.51 Å from its middle. The host's other largest moves are O by 0.56 Å and O by 0.36 Å. The largest moments, in μB, are 0.45 on C, 0.13 on O and 0.10 on O.", "nearest_atoms_Å": ["C 0.03 -0.83 0.35", "Mg -0.97 1.15 0.18", "O -1.16 -0.91 -0.34", "O -0.23 -0.47 1.69", "O -2.26 1.72 1.51", "O 0.32 2.01 -1.13", "O -2.44 1.76 -1.10", "O 0.41 2.07 1.48", "Hf 1.87 -2.13 0.27", "Hf 1.50 0.81 -2.45"]}, "Bader_charges_and_volumes_in_HSE06": "Mg +1.75 e and 4.6 Å³; C +0.47 e and 9.9 Å³", "elastic_dipole_eV": {"HSE06": [-0.8, 5.9, 2.5, -4.8, -3.5, -2.7], "DD-r²SCAN": [-1.6, 5.5, 2.3, -5.0, -3.6, -3.1], "r²SCAN": [-1.1, 5.8, 2.6, -4.6, -3.5, -2.8]}, "relaxation_volume_Å3": {"HSE06": 1.6, "DD-r²SCAN": 1.3, "r²SCAN": 1.6}, "relaxation_volume_with_the_Fermi_level_at_the_conduction_band_Å3": {"HSE06": 3.0, "DD-r²SCAN": 3.1, "r²SCAN": 3.4}, "slopes_of_the_formation_energy": {"meV_per_%_of_biaxial_strain": {"(0 0 1)": {"HSE06": -37, "DD-r²SCAN": -25, "r²SCAN": -31}}, "meV_per_%_of_strain_under_uniaxial_stress": {"[1 0 0]": {"HSE06": 29, "DD-r²SCAN": 37, "r²SCAN": 33}}}}], "levels": [{"transition": "(+4/+2)", "notes": ["These charges' lowest forms are different centres, on unlike sites, along unlike axes or with their parts exchanged. So this level and its shifts hold only if the defect can move from one to the other."], "above_the_valence_band_eV": {"HSE06": 2.39, "DD-r²SCAN": 2.73, "r²SCAN": 1.53}, "growth_of_its_distance_from_the_valence_band_meV_per_GPa": {"HSE06": -8, "DD-r²SCAN": -7, "r²SCAN": -7}, "growth_of_its_distance_from_the_conduction_band_meV_per_GPa": {"HSE06": 17, "DD-r²SCAN": 18, "r²SCAN": 19}}, {"transition": "(+2/+1)", "above_the_valence_band_eV": {"HSE06": 3.57, "DD-r²SCAN": 3.85, "r²SCAN": 2.66}, "growth_of_its_distance_from_the_valence_band_meV_per_GPa": {"HSE06": -17, "DD-r²SCAN": -15, "r²SCAN": -15}, "growth_of_its_distance_from_the_conduction_band_meV_per_GPa": {"HSE06": 26, "DD-r²SCAN": 27, "r²SCAN": 26}}], "agreement_of_the_methods": "Each of the defect's volumes and slopes has 3 methods. Of the 16 that aren't close to zero, they agree on every sign, and their range is a median 14% of the largest size. They agree on the order of the charges' volumes.", "series_in_HSE06": {"hydrostatic_pressure": {"volume_change_%": [-1.5, 0.0, 1.5], "pressure_GPa": [3.48, 0.0, -3.15], "band_gap_eV": [6.121, 6.085, 6.062], "charge_+4": {"change_in_formation_energy_meV": [124, 0, -158], "the_same_at_the_conduction_band_meV": [267, 0, -251], "mean_distance_from_Mg_to_its_3_nearest_O_Å": [1.892, 1.901, 1.911], "mean_distance_from_C_to_its_3_nearest_O_Å": [1.278, 1.279, 1.28]}, "charge_+2": {"change_in_formation_energy_meV": [81, 0, -100], "the_same_at_the_conduction_band_meV": [153, 0, -147], "mean_distance_from_Mg_to_its_5_nearest_O_Å": [2.015, 2.025, 2.036], "mean_distance_from_C_to_its_2_nearest_O_Å": [1.298, 1.298, 1.298]}, "charge_+1": {"change_in_formation_energy_meV": [27, 0, -42], "the_same_at_the_conduction_band_meV": [63, 0, -65], "mean_distance_from_Mg_to_its_5_nearest_O_Å": [2.04, 2.051, 2.062], "mean_distance_from_C_to_its_2_nearest_O_Å": [1.393, 1.393, 1.393]}, "(+4/+2)_between_different_centres_above_the_valence_band_eV": [2.365, 2.387, 2.416], "(+2/+1)_above_the_valence_band_eV": [3.515, 3.569, 3.627]}, "biaxial_strain_on_(0 0 1)": {"strain_%": [-2.0, -1.0, 0.0, 1.0, 2.0], "stress_GPa": [-10.51, -5.04, 0.0, 4.52, 8.34], "volume_change_per_unit_strain": 1.42, "band_gap_eV": [6.093, 6.098, 6.085, 6.081, 6.102], "rise_of_the_valence_top_beyond_its_mean_slope_meV": [17, -2, 0, -3, -18], "charge_+4": {"change_in_formation_energy_meV": [349, 149, 0, -195, -447], "the_same_at_the_conduction_band_meV": [379, 200, 0, -213, -381], "mean_distance_from_Mg_to_its_3_nearest_O_Å": [1.891, 1.896, 1.901, 1.907, 1.922], "mean_distance_from_C_to_its_3_nearest_O_Å": [1.277, 1.278, 1.279, 1.28, 1.28]}, "charge_+2": {"change_in_formation_energy_meV": [133, 56, 0, -84, -195], "the_same_at_the_conduction_band_meV": [148, 81, 0, -93, -162], "mean_distance_from_Mg_to_its_5_nearest_O_Å": [2.001, 2.013, 2.025, 2.038, 2.052], "mean_distance_from_C_to_its_2_nearest_O_Å": [1.298, 1.298, 1.298, 1.298, 1.297]}, "charge_+1": {"change_in_formation_energy_meV": [37, 22, 0, -50, -129], "the_same_at_the_conduction_band_meV": [45, 34, 0, -55, -112], "mean_distance_from_Mg_to_its_5_nearest_O_Å": [2.026, 2.039, 2.051, 2.064, 2.077], "mean_distance_from_C_to_its_2_nearest_O_Å": [1.394, 1.394, 1.393, 1.391, 1.389]}, "(+4/+2)_between_different_centres_above_the_valence_band_eV": [2.279, 2.34, 2.387, 2.442, 2.513], "(+2/+1)_above_the_valence_band_eV": [3.473, 3.535, 3.569, 3.602, 3.635]}, "uniaxial_stress_along_[1 0 0]": {"strain_%": [-1.0, 0.0, 1.0], "stress_GPa": [-3.36, 0.0, 3.11], "volume_change_per_unit_strain": 0.54, "band_gap_eV": [6.071, 6.085, 6.102], "charge_+4": {"change_in_formation_energy_meV": [102, 0, -116], "the_same_at_the_conduction_band_meV": [44, 0, -49], "mean_distance_from_Mg_to_its_3_nearest_O_Å": [1.894, 1.901, 1.909], "mean_distance_from_C_to_its_3_nearest_O_Å": [1.279, 1.279, 1.28]}, "charge_+2": {"change_in_formation_energy_meV": [26, 0, -31], "the_same_at_the_conduction_band_meV": [-3, 0, 2], "mean_distance_from_Mg_to_its_5_nearest_O_Å": [2.022, 2.025, 2.029], "mean_distance_from_C_to_its_2_nearest_O_Å": [1.297, 1.298, 1.298]}, "charge_+1": {"change_in_formation_energy_meV": [-32, 0, 26], "the_same_at_the_conduction_band_meV": [-46, 0, 43], "mean_distance_from_Mg_to_its_5_nearest_O_Å": [2.049, 2.051, 2.053], "mean_distance_from_C_to_its_2_nearest_O_Å": [1.393, 1.393, 1.392]}, "(+4/+2)_between_different_centres_above_the_valence_band_eV": [2.349, 2.387, 2.429], "(+2/+1)_above_the_valence_band_eV": [3.511, 3.569, 3.626]}}, "run_times": ["HSE06 relaxation and search for lower states of the perfect supercell, in the DFT code (144 atoms): 43 s on one H200.", "HSE06 relaxation and search for lower states, in the DFT code, 3 runs (144 atoms): 40 to 44 s each on one H100.", "HSE06 relaxations and searches for lower states under strain of the perfect supercell, in the DFT code, 3 runs (144 atoms): 71 to 142 s each on one H200.", "HSE06 relaxations and searches for lower states under strain, in the DFT code, 3 runs (144 atoms): 241 to 294 s each on one H100.", "DD-r²SCAN relaxation and search for lower states of the perfect supercell, in the DFT code (144 atoms): 57 s on one H100.", "DD-r²SCAN relaxation and search for lower states, in the DFT code, 3 runs (144 atoms): 56 to 71 s each on one H100.", "r²SCAN relaxation and search for lower states of the perfect supercell, in the DFT code (144 atoms): 171 s on 16 vCPUs (AMD EPYC).", "r²SCAN relaxation and search for lower states, in the DFT code, 3 runs (144 atoms): 273 to 319 s each on 16 vCPUs (AMD EPYC, AMD EPYC 9755, Intel Xeon)."]}